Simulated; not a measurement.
{"formula": "AgMoO3F", "space_group": "P2_1/m", "property": "infrared spectrum", "method": {"name": "r²SCAN, from the harmonic vibrations at Γ and the Born charges", "program": "dft", "known_error": "In our tests of r²SCAN on 200 measured infrared and Raman lines of 41 crystals, half of the frequencies were within 1.6% and nine in ten within 7%, soft ones worst, but no intensity was compared with a measurement."}, "notes": ["By symmetry, the optical modes are 12Ag + 6Bg, seen in Raman spectra alone; and 5Au + 10Bu, seen in infrared spectra alone.", "Only a few kinds of bond are examined in naming a mode's motion, so it may also stretch others.", "The lines are at their harmonic, transverse frequencies. Stability away from Γ wasn't calculated. Intensities are areas, averaged over directions and for a mole of the formula as it's written. A relative one has the largest as 100, and is null where symmetry forbids the line. Brackets give the direction of the field that is absorbed. Only the main shares of the kinetic energy are given.", "The remaining notes are on the crystal's structure and ground state.", "r²SCAN puts Cu's and Ag's filled d levels too high, so such a compound's gap is typically 0.8 to 1.5 eV too narrow, and can close."], "caution": "The crystal's structure or ground state is in some doubt; see the notes after the results.", "structure": {"cell": {"a": 6.751, "b": 3.692, "c": 7.683, "beta": 117.95}, "sites": [["Ag", "2e", 0.0843, 0.25, 0.1806], ["Mo", "2e", 0.4271, 0.25, 0.7841], ["O", "2e", 0.2874, 0.25, 0.5348], ["O", "2e", 0.5695, 0.25, 0.1394], ["O", "2e", 0.7096, 0.25, 0.8331], ["F", "2e", 0.1407, 0.25, 0.8147]], "relaxed_in": "r²SCAN", "starting_structure": "a guess, made by putting other elements into another crystal's structure, and relaxing or resizing it with learned potentials"}, "values": {"infrared_active_lines": 15, "strongest_line_cm-1": 539, "its_intensity_km_per_mol": 2051, "total_intensity_km_per_mol": 5268, "highest_polar_longitudinal_frequency_cm-1": 1012, "lines": [{"frequency_cm-1": 24, "symmetry": "Ag", "relative_intensity": null, "raman_active": true, "kinetic_energy": "O 31%, Ag 29%, Mo 26%"}, {"frequency_cm-1": 67, "symmetry": "Bg", "relative_intensity": null, "raman_active": true, "kinetic_energy": "Ag 85%"}, {"frequency_cm-1": 76, "symmetry": "Ag", "relative_intensity": null, "raman_active": true, "kinetic_energy": "Ag 87%"}, {"frequency_cm-1": 77, "symmetry": "Au (∥ b)", "relative_intensity": 3, "raman_active": false, "kinetic_energy": "Ag 46%, Mo 39%"}, {"frequency_cm-1": 82, "symmetry": "Bu (⊥ b)", "relative_intensity": 2, "raman_active": false, "kinetic_energy": "Ag 59%, Mo 21%"}, {"frequency_cm-1": 90, "symmetry": "Ag", "relative_intensity": null, "raman_active": true, "kinetic_energy": "Ag 59%, O 26%"}, {"frequency_cm-1": 105, "symmetry": "Bg", "relative_intensity": null, "raman_active": true, "kinetic_energy": "Mo 74%, O 22%"}, {"frequency_cm-1": 118, "symmetry": "Bu (⊥ b)", "relative_intensity": 2, "raman_active": false, "kinetic_energy": "O 49%, Ag 30%"}, {"frequency_cm-1": 134, "symmetry": "Bu (⊥ b)", "relative_intensity": 2, "raman_active": false, "kinetic_energy": "O 32%, Ag 30%, F 27%"}, {"frequency_cm-1": 145, "symmetry": "Ag", "relative_intensity": null, "raman_active": true, "kinetic_energy": "Mo 61%, O 21%"}, {"frequency_cm-1": 170, "symmetry": "Ag", "relative_intensity": null, "raman_active": true, "kinetic_energy": "F 44%, Mo 31%, O 17%"}, {"frequency_cm-1": 199, "symmetry": "Ag", "relative_intensity": null, "raman_active": true, "kinetic_energy": "O 61%, F 31%"}, {"frequency_cm-1": 206, "symmetry": "Bg", "relative_intensity": null, "raman_active": true, "kinetic_energy": "O 79%, Mo 17%"}, {"frequency_cm-1": 206, "symmetry": "Au (∥ b)", "relative_intensity": 3, "raman_active": false, "kinetic_energy": "O 83%"}, {"frequency_cm-1": 217, "symmetry": "Bu (⊥ b)", "relative_intensity": 1, "raman_active": false, "kinetic_energy": "F 47%, O 41%"}, {"frequency_cm-1": 239, "symmetry": "Au (∥ b)", "relative_intensity": 38, "raman_active": false, "kinetic_energy": "F 75%"}, {"frequency_cm-1": 247, "symmetry": "Bg", "relative_intensity": null, "raman_active": true, "kinetic_energy": "F 88%"}, {"frequency_cm-1": 282, "symmetry": "Au (∥ b)", "relative_intensity": 15, "raman_active": false, "kinetic_energy": "O 85%"}, {"frequency_cm-1": 295, "symmetry": "Bg", "relative_intensity": null, "raman_active": true, "kinetic_energy": "O 90%"}, {"frequency_cm-1": 322, "symmetry": "Bu (⊥ b)", "relative_intensity": 6, "raman_active": false, "kinetic_energy": "O 77%"}, {"frequency_cm-1": 329, "symmetry": "Ag", "relative_intensity": null, "raman_active": true, "kinetic_energy": "O 84%"}, {"frequency_cm-1": 361, "symmetry": "Bu (⊥ b)", "relative_intensity": 4, "raman_active": false, "kinetic_energy": "O 79%, F 16%"}, {"frequency_cm-1": 378, "symmetry": "Ag", "relative_intensity": null, "raman_active": true, "kinetic_energy": "O 83%"}, {"frequency_cm-1": 418, "symmetry": "Ag", "relative_intensity": null, "raman_active": true, "kinetic_energy": "F 70%, O 23%"}, {"frequency_cm-1": 421, "symmetry": "Bu (⊥ b)", "relative_intensity": 1, "raman_active": false, "kinetic_energy": "O 79%"}, {"frequency_cm-1": 440, "symmetry": "Bu (⊥ b)", "relative_intensity": 33, "raman_active": false, "kinetic_energy": "F 53%, O 24%, Mo 23%"}, {"frequency_cm-1": 454, "symmetry": "Ag", "relative_intensity": null, "raman_active": true, "kinetic_energy": "O 79%, Mo 16%"}, {"frequency_cm-1": 539, "symmetry": "Au (∥ b)", "relative_intensity": 100, "raman_active": false, "kinetic_energy": "O 92%", "motion": "stretches Mo–O"}, {"frequency_cm-1": 632, "symmetry": "Bg", "relative_intensity": null, "raman_active": true, "kinetic_energy": "O 96%", "motion": "stretches Mo–O"}, {"frequency_cm-1": 798, "symmetry": "Ag", "relative_intensity": null, "raman_active": true, "kinetic_energy": "O 86%", "motion": "stretches Mo–O"}, {"frequency_cm-1": 801, "symmetry": "Bu (⊥ b)", "relative_intensity": 22, "raman_active": false, "kinetic_energy": "O 86%", "motion": "stretches Mo–O"}, {"frequency_cm-1": 969, "symmetry": "Bu (⊥ b)", "relative_intensity": 26, "raman_active": false, "kinetic_energy": "O 88%", "motion": "stretches Mo–O"}, {"frequency_cm-1": 986, "symmetry": "Ag", "relative_intensity": null, "raman_active": true, "kinetic_energy": "O 86%", "motion": "stretches Mo–O"}]}, "ground_state": {"method": "r²SCAN", "program": "dft", "energy_above_hull_meV_per_atom": 0, "magnetic_order": "none"}, "notes_on_the_results": {"notes": ["The Born charges, as means over directions and each element's atoms, are 1.38 for Ag, 5.87 for Mo, −1.86 for O and −1.68 for F. A line's dipole needn't follow from the mean Born charges, since their principal values run from 4.33 to 8.27 for Mo, from −6.20 to −0.45 for O and from −3.05 to −0.70 for F.", "The remaining notes are on the crystal's structure and ground state.", "The crystal's relaxation moved far from the starting structure."]}, "run_times": {"this_property": ["r²SCAN DFPT Γ-point phonons, permittivity and Born charges with their ground state (12 atoms, 96 k-points, further k-points of its own for the field's response): 89 s on 16 vCPUs (Intel Xeon)."]}}